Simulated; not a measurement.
{"formula": "LuBiO4", "space_group": "P2_1/c", "property": "effective masses", "method": {"name": "r²SCAN without spin–orbit coupling or phonons, as the bare bands' conductivity masses, averaged over each edge's carriers at 300 K", "program": "The DFT code and BoltzTraP2 26.3.1"}, "notes": ["A carrier's mass is the harmonic mean over directions.", "The distance to the next band is the least at one k-point, among the states within 0.1 eV of the edge.", "Spin–orbit coupling on its heavy atoms can change the masses markedly.", "r²SCAN puts lutetium's filled 4f level too high, so it may form the valence top here or mix into it, where a real crystal's doesn't.", "Coordinates of k are in the reciprocal axes of the conventional cell.", "The remaining notes are on the crystal's structure and ground state.", "The gap in r²SCAN is typically 20 to 30% too narrow, by our tests."], "caution": "Some of these results are doubtful; see the notes after them.", "values": {"electron_mass_mₑ": 0.37, "electron_masses_by_direction_mₑ": {"at 4° from c": 0.4, "across that direction": 0.36}, "electron_density_of_states_mass_mₑ": 0.35, "effective_density_of_conduction_states_at_300_K_per_cm3": 5.3e+18, "conduction_bottom_at": "Γ", "distance_to_the_next_conduction_band_eV": 1.33, "hole_mass_mₑ": 4.4, "hole_masses_by_direction_mₑ": {"along b": 1.9, "at 6° from the normal to the ab plane": 9.1, "at 6° from a": 17}, "hole_density_of_states_mass_mₑ": 6.6, "effective_density_of_valence_states_at_300_K_per_cm3": 4.3e+20, "valence_top_at": "near k = (0.34, 0, 0.22)", "distance_to_the_next_valence_band_eV": 0.0}, "structure": {"cell": {"a": 7.676, "b": 5.371, "c": 7.655, "beta": 96.28}, "sites": [["Lu", "4e", 0.1364, 0.2327, 0.3794], ["Bi", "4e", 0.338, 0.7309, 0.1768], ["O", "4e", 0.1036, 0.5154, 0.1702], ["O", "4e", 0.1672, 0.0179, 0.108], ["O", "4e", 0.3272, 0.5855, 0.9235], ["O", "4e", 0.4165, 0.0971, 0.8222]], "relaxed_in": "r²SCAN", "starting_structure": "a guess, made by putting other elements into another crystal's structure, and relaxing or resizing it with learned potentials"}, "ground_state": {"method": "r²SCAN", "program": "dft", "energy_above_hull_meV_per_atom": 0, "magnetic_order": "none"}, "notes_on_the_results": {"notes": ["The gap of these bands, 1.16 eV, is well under HSE06's with spin–orbit coupling, 2.15, so their edges may be other states than the real ones, or have other shapes."], "on_the_method": {"known_error": "We have no test on bands as narrow as its holes', whose masses depend strongly on the functional, and whose real carriers often hop as small polarons."}}, "run_times": {"this_property": ["r²SCAN single point with band energies, 6 runs (24 atoms, 32 k-points): from 11 s (bands at 54 k-points) to 34 s (bands at 320 k-points) on 16 vCPUs (AMD EPYC), summing to 2.5 min.", "r²SCAN single point with band energies (24 atoms, 32 k-points, bands at 1 k-point): 17 s on 4 vCPUs (AMD EPYC).", "BoltzTraP2, band interpolation and Boltzmann transport (24 atoms, 9 bands, 585 irreducible k-points): 31 s on 4 vCPUs (AMD EPYC).", "Together these used 42 vCPU-minutes."]}}